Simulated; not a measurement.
{"property": "segregation of a dopant, solute or vacancy to a planar fault", "host": "SiC", "host_structure": "4H", "fault": "double Shockley stacking fault (6,2) on (0 0 0 1)", "guest": "B on a site of C, at a charge of −1", "series": ["Guests on sites of C at the double Shockley stacking fault (6,2) on (0 0 0 1) in 4H-SiC"], "definition": "A segregation energy is that of the cell with the guest at a site, less that with it at the reference, 14.2 Å from the fault's middle. A negative one means that the fault binds the guest. The fault's numbers are Zhdanov's, counted towards the Si face. The cell has a uniform background of opposite charge, and no free carriers. The record is for this charge alone, which needn't be the stable one. The fault is polar: in r²SCAN an electron's potential energy steps by −0.258 eV across it, as the height rises towards the cation face. So a negative guest lies 0.258 eV higher anywhere below the fault, until free carriers screen the step. Its energies are shifted to count from the crystal on the other side, with the repeated cell's own field taken out. Every method takes r²SCAN's step, so they agree more than they otherwise would. The perfect crystal has two unlike sites, and the reference is the lower, which is cubic. Far from the fault the hexagonal one lies 0.077 eV higher in r²SCAN, and that much of such a site's energy isn't the fault's doing.", "method": "r²SCAN in VASP 6.6.1, with plane waves and PAW, in a fixed periodic cell of 288 sites, in which the faults lie 30 Å apart and the guest 10.7 Å from its images. The learned potential PET-MAD, which knows no charge, relaxed 24 starts, with the guest or its neighbours pushed off each site. r²SCAN relaxed every atom, from each ideal site, shaken and without symmetry. It took the PAW files C, Si and B, and our own optimiser moved the atoms. Any Bader charges are critic2's, on VASP's grid, and any moments are within the PAW spheres. The plane waves had a cutoff of 500 eV, with Gaussian smearing of 0.01 eV, and energies are taken to zero width. The k-mesh was 2×2×1, shifted off Γ. Each final structure was run with and without spin, unless it had closed shells and a gap of over 0.4 eV, and the lower state kept. HSE06 and PBEsol repeated the main sites as single points on r²SCAN's structures, at 500 and 500 eV. The structures were scaled by 1.001 for PBEsol, which brings the pure host to that functional's own volume. HSE06 began from r²SCAN's spin, at the one k-point (¼, ¼, ¼) and with a coarser grid for the orbitals, and its energies add r²SCAN's change from those to its own mesh and grid. There is no spin–orbit coupling, and no vibration or temperature. Neighbours are listed out to 2.30 Å, or to 1.22 times the nearest one's distance if that is more. The clean fault's and the perfect crystal's values are from smaller cells, with their own meshes and cutoffs. VASP's warning BRMIX is harmless where it comes from starting a charged cell with neutral atoms' densities.", "known_errors": "No segregation energy has been checked against a measurement. Wider or longer cells moved ten guests' energies by 0.003 eV (3%) on average, and at most by 0.019. A search with about three times the starts, and harder shakes, changed one of 32 cases drawn at random by over 0.01 eV: an interstitial H, by 0.08. None of those guests had a lone pair. Any checks and tests that are quoted were made in another program, our DFT code, on like cells. On 33 cases in semiconductors, the two programs' segregation energies differed on average by 0.005 eV (2%) in r²SCAN and 0.004 (2%) in HSE06, and at most by 0.04 of 1.5 eV.", "segregation_energy_on_the_site_nearest_the_fault's_middle_eV": {"r2SCAN": 0.169, "HSE06": 0.165, "PBEsol": 0.172}, "agreement": "The methods agree on the sign. They span 0.007, or 4% of their mean size.", "lowest_site_near_the_fault": {"height_ang": 3.46, "segregation_energy_eV": {"r2SCAN": 0.105, "HSE06": 0.099, "PBEsol": 0.109}}, "sites": [{"height_ang": 0.94, "segregation_energy_eV": {"r2SCAN": 0.169, "HSE06": 0.165, "PBEsol": 0.172}, "r2SCAN": {"without_the_guest": {"stacking": "cubic", "neighbours_ang": "3 Si at 1.883, 1 Si at 1.888"}, "neighbours_ang": "3 Si at 1.904, 1 Si at 1.909", "move_off_the_site_ang": 0.0, "bader_charge_e": -2.6, "gap_on_a_mesh_that_misses_the_band_edges_eV": 2.02}}, {"height_ang": -1.57, "segregation_energy_eV": {"r2SCAN": 0.234, "HSE06": 0.231, "PBEsol": 0.236}, "r2SCAN": {"without_the_guest": {"stacking": "cubic", "neighbours_ang": "3 Si at 1.883, 1 Si at 1.888"}, "neighbours_ang": "4 Si at 1.905", "move_off_the_site_ang": 0.0, "bader_charge_e": -2.6, "gap_on_a_mesh_that_misses_the_band_edges_eV": 1.93}}, {"height_ang": 3.46, "segregation_energy_eV": {"r2SCAN": 0.105, "HSE06": 0.099, "PBEsol": 0.109}, "r2SCAN": {"without_the_guest": {"stacking": "cubic", "neighbours_ang": "3 Si at 1.883, 1 Si at 1.888"}, "neighbours_ang": "4 Si at 1.905", "move_off_the_site_ang": 0.0, "bader_charge_e": -2.6, "gap_on_a_mesh_that_misses_the_band_edges_eV": 2.02}}, {"height_ang": -4.09, "segregation_energy_eV": {"r2SCAN": 0.293}, "r2SCAN": {"without_the_guest": {"stacking": "cubic", "neighbours_ang": "4 Si at 1.884"}, "neighbours_ang": "4 Si at 1.905", "move_off_the_site_ang": 0.0, "bader_charge_e": -2.6, "gap_on_a_mesh_that_misses_the_band_edges_eV": 1.79}}, {"height_ang": 13.53, "segregation_energy_eV": {"r2SCAN": 0.077}, "r2SCAN": {"without_the_guest": {"stacking": "hexagonal", "neighbours_ang": "3 Si at 1.882, 1 Si at 1.892"}, "neighbours_ang": "3 Si at 1.902, 1 Si at 1.918", "move_off_the_site_ang": 0.0, "bader_charge_e": -2.6, "gap_on_a_mesh_that_misses_the_band_edges_eV": 1.62}}, {"height_ang": -14.16, "role": "the reference", "stands_at_eV": 0.258, "r2SCAN": {"without_the_guest": {"stacking": "cubic", "neighbours_ang": "4 Si at 1.885"}, "neighbours_ang": "4 Si at 1.905", "move_off_the_site_ang": 0.01, "bader_charge_e": -2.6, "gap_on_a_mesh_that_misses_the_band_edges_eV": 1.62}}], "clean_fault_r2SCAN": {"energy_mJ_per_m2": -1.0, "expansion_along_the_normal_ang": -0.014, "volume_for_each_site_ang3": 10.31}, "perfect_crystal_r2SCAN": {"space_group": "P6_3mc (186)", "unstrained_cell_to_which_the_indices_refer": {"a_ang": 3.076, "b_ang": 3.076, "c_ang": 10.071, "alpha": 90.0, "beta": 90.0, "gamma": 120.0}, "bulk_modulus_at_fixed_shape_and_sites_GPa": 228, "unstrained_gap_on_its_own_denser_mesh_eV": 2.61}, "structures_r2SCAN": {"about": "The atoms are those nearest the guest, in Å from it, with z along the fault's normal.", "cell_ang": [[9.228, -5.328, 0.0], [0.0, 10.655, 0.0], [-1.538, 0.888, 30.199]], "at_a_height_of_0.94_ang": ["B 0.000 0.000 0.000", "Si 1.555 0.898 0.633", "Si 0.000 -1.796 0.633", "Si -1.555 0.898 0.633", "Si 0.001 0.000 -1.909", "C 1.555 2.688 0.002", "C 3.106 0.003 0.002", "C -1.550 -2.691 0.002", "C 1.551 -2.691 0.002", "C -3.106 0.003 0.002", "C -1.555 2.688 0.002", "C 1.552 -0.896 -2.544", "C -1.551 -0.896 -2.544", "C 0.001 1.792 -2.545", "C 1.555 0.899 2.542", "C -0.001 -1.796 2.543", "C -1.557 0.899 2.542"], "at_the_reference": ["B 0.000 0.000 0.000", "Si 0.000 -1.797 0.632", "Si 1.557 0.899 0.632", "Si -1.556 0.899 0.632", "Si 0.000 0.000 -1.907", "C -1.550 -2.691 -0.003", "C -3.105 0.003 -0.003", "C 1.556 2.688 -0.002", "C 3.106 0.003 -0.002", "C 1.551 -2.691 -0.002", "C -1.555 2.689 -0.002", "C 1.551 -0.895 -2.546", "C -1.551 -0.895 -2.545", "C 0.000 1.791 -2.545", "C 1.556 0.898 2.544", "C -1.556 0.898 2.544", "C 0.000 -1.797 2.544", "Si 0.000 0.000 3.120"]}, "run_times": ["r²SCAN relaxation of the perfect crystal, in VASP (8 atoms): 614 s on 16 vCPUs (AMD EPYC).", "r²SCAN relaxation of a fault, with single points of it and of the perfect crystal, in VASP, 2 runs (24 to 40 atoms): 540 to 1,242 s each on 32 vCPUs (AMD EPYC).", "a search of a guest's sites and forms on the learned potential PET-MAD (288 atoms): 233 s on 16 vCPUs (AMD EPYC).", "r²SCAN runs of the wide cell without a guest, in VASP, 2 runs (288 atoms): 925 to 5,371 s each on 32 vCPUs (AMD EPYC, Intel Xeon).", "r²SCAN relaxation and single point of a guest at one site, in VASP, 6 runs (288 atoms): 4,360 to 5,403 s each on 32 vCPUs (AMD EPYC).", "HSE06 single points on r²SCAN's structures, in VASP, 4 runs (288 atoms): 2,369 to 3,405 s each on 32 vCPUs (AMD EPYC, Intel Xeon).", "PBEsol search for the perfect crystal's volume, in VASP (8 atoms): 41 s on 16 vCPUs (AMD EPYC).", "PBEsol single points on r²SCAN's structures, in VASP, 4 runs (288 atoms): 385 to 602 s each on 32 vCPUs (AMD EPYC, Intel Xeon)."]}